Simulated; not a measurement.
{"film": "amorphous Sn–Zn oxide (Sn:Zn = 1:2)", "defect": "an oxygen vacancy", "series": "Oxygen vacancies in amorphous Sn–Zn oxide (Sn:Zn = 1:2), from site to site", "method": "Plane-wave PAW DFT in our DFT code, at the one k-point (¼, ¼, ¼) and at the film's own fixed lattice. r²SCAN found the structures, with the middle of a smooth cutoff at 330 eV in the searches and then at 540 eV. HSE06, DD-PBE0 and HISS are single points at those structures, at 510 eV. DD-PBE0 has 1/ε∞ = 0.269 of exact exchange, by the film's calculated ε∞, and HISS is a double range-separated hybrid. An even number of electrons was relaxed without spin, and then tested for a lower magnetic state in r²SCAN, but in the hybrids only at saddles with a narrow gap. \"HSE06, relaxed\" is no single point, but has each structure converged again in HSE06. At each charge DFT relaxed starting structures about the site, and for a full shell that stayed there a learned potential proposed more. The lowest form at the site was taken, which needn't be the lowest in the cell. Where hops were searched, it then settled, step by step, into any lower minimum that it reaches with its electrons kept, either over less than 0.2 eV or, if that minimum is no hop away, by a way no higher than its lowest hop. Values are for the settled form unless they say otherwise. A vacancy lies at that O site of the perfect film which is left over when all O are matched to those by the least movement, so it can move while trapped electrons stay on some of the same metals. An ionised one often settles at another site, and its main level then includes that move. Annealing, which wasn't done, would let an ionised one find lower sites and the glass close up further about it, and so raise its levels. Where no other start held two electrons, some moved metals or an O by 1 to 3 Å to make room for them, and how fast such a form arises is unknown. A hop moves an O or H by over 1.5 Å to another site, or changes what an H is bonded to. It keeps any trapped electrons at every minimum and saddle on its way, and in r²SCAN has a barrier back of at least 0.15 eV. Its barrier is r²SCAN's highest saddle over the start, with no zero-point energy or correction for images. Where it has several, those within 0.1 eV of that one were tested too, and some lower ones, as where its prefactor is large. Its rate adds the waiting time over any of them that lengthens the wait by a quarter or more in some method. An untested one may still be the slowest. A rate is along that one way, and counts no time in any minimum but the start. A hop's end may fall further. A single hop may be undone, so these aren't the activation energies of diffusion. Climbing-image nudged elastic bands (NEBs) ran towards the likeliest neighbouring minima. A saddle was sought at each hump, and any that converged was relaxed down both sides, until saddles, or NEBs with no hump, joined the two ends, or a few rounds had run. The lowest hops found are given, with each sort of end in turn. Rates are from harmonic transition-state theory with quantum modes and no thermal expansion, times Skodje and Truhlar's tunnelling factor for a parabolic barrier. A prefactor is one saddle's rate divided by exp(−barrier/kT), so it includes the zero-point energy, which the barrier leaves out. Every method's rate has r²SCAN's prefactor, in which any other mode within 15 cm⁻¹ of zero counts as 15. The modes are the whole cell's, at the lower cutoff. Structures and charges are r²SCAN's. A metal counts as bonded to O and to H within 2.6 and 2.35 Å for Sn and 2.5 and 2.25 Å for Zn. A bond to O is broken or made if it passes that by 0.15 Å on both sides. Coordinates are in Å from the O, the vacant site, the H or the middle of two H.", "film's_making": "The film is modelled by 6 cubic and periodic cells of 154 atoms, with no surface and no hydrogen of their own. They're fully oxidised (Sn at +4, Zn at +2), so no cation dopes them, and they have no carriers. A learned potential cooled each from a melt, at 30 K/ps from 1,900 to 700 K, at no pressure. Its cations began mixed at random, and cells so small can't show whether they would separate. 1 more of this film's cells was dropped for beginning to crystallise. r²SCAN relaxed the cells to zero pressure, though a cube keeps a shear stress, mostly of 1 to 2 GPa, and aged them: it put a vacancy (neutral, and +2) or a proton at each O, or a hydride beside each metal atom, relaxed, undid that and relaxed again, and kept forms that were over 0.04 eV lower with no O–O or metal–metal bond. A wider search can still find lower ones. A sputtered or ALD film isn't made so, and its structure may differ.", "known_errors": "A random sample of defects was repeated, across some tens of amorphous oxides of In or Sn with various other cations. At the same structures, 55 r²SCAN barriers differed in VASP by 0.04 eV (root mean square; 5% of their mean). Against the RPA at the same structures, 227 barriers differed by 14% of their mean in r²SCAN, 8% in HSE06, 7% in DD-PBE0 and 18% in HISS (root mean squares). On average r²SCAN's were 7% lower, and HISS's 7% higher. The following tests are of the same methods in amorphous In–Ga–Zn oxides, and not in this film. At 34 sites r²SCAN's search was repeated with twice the effort and another seed. Of their 50 lowest barriers, 37 stayed within 0.05 eV. The rest moved by a median of 24%, and three several-fold, mostly as the defect began in another form. At the full cutoff and with opposite finite differences, 12 hops' r²SCAN prefactors moved by 0.08 of a decade (root mean square; 20%), but the harmonic approximation itself wasn't tested. Converged again in cells eight times as large, in r²SCAN at the lower cutoff, 61 barriers moved by 0.10 eV (root mean square; 12% of their mean), and most where the defect rearranges the film widely. Nine more had saddles whose filled level lay over r²SCAN's conduction edge or within 0.3 eV of it, and at least four of those ionised. Even with their electrons kept at the defect, the nine fell by 25% on average (17% in HSE06 at those structures), and two by over 75%. ", "lab_check": "Nothing that this method gives for defects in this film has been checked against measurements. Against six measured amorphous oxides with Sn or Mg, HSE06's gaps were on average 31% too narrow, and HISS's and DD-PBE0's 12 and 15% off (root mean squares). What follows is of the same method in oxides of In, Ga and Zn alone. We found no measured barrier or rate that is known to be this defect's, so these values are unchecked. Models of films' anneals and transistors' drift that were built on like calculations have missed their tests against measurements.", "cell": {"atoms": "Sn22 Zn44 O88", "side_Å": 12.39, "film's_density_g/cm³": 5.98}, "site": "cell 2, site 81 (Sn2Zn2), an O that was chosen at random, apart from its cell's others", "charges": [{"charge": "+2", "start": {"vacant_O_site_in_the_perfect_film,_which_isn't_the_chosen_one": {"its_metals_(and_how_many_O_each_has)": "Zn at 1.90 Å (3 O), Zn at 2.06 Å (5 O), Sn at 2.07 Å (6 O), Zn at 2.12 Å (5 O)", "Bader_charge_e": -1.26, "electron's_potential_energy_over_the_mean_at_O_eV": 0.23}}, "search": "23 relaxations at neighbouring places, 47 NEBs and 47 saddles", "hops": [{"hop": "the vacancy moves", "saddles_on_the_way": 2, "film's_change": {"furthest_move": "O by 2.06 Å", "move_over_0.5_Å": "6 O and 4 Zn", "bonds_broken": "1 Sn–O and 4 Zn–O", "bonds_made": "1 Sn–O and 6 Zn–O"}, "saddle": {"its_unstable_mode_moves_most": "O", "moving_O's_metals": "Sn at 1.94 Å (5 O), Zn at 1.99 Å (5 O), Zn at 2.37 Å (5 O), Sn at 2.58 Å (6 O)", "atoms_within_3.5_Å_of_the_moving_O_xyz": "O 0.00 0.00 0.00; Sn 1.32 -0.42 1.35; Zn -1.90 -0.47 -0.40; Zn 0.91 -1.18 -1.83; O -0.84 -0.21 -2.23; O 2.41 -0.44 -0.65; Sn 1.74 1.80 -0.63; O -1.96 -1.38 1.54; O 2.11 1.42 1.33; O 0.18 0.07 2.98; O 0.14 2.98 -0.48; O 0.94 -3.18 0.61; Zn -1.57 2.98 0.40; Zn -1.28 -3.10 0.63; Zn -0.34 1.51 -3.08", "imaginary_wavenumber_cm⁻¹": 109}, "end": {"metals_about_the_emptied_site": "Sn2Zn2"}, "end_over_the_start_eV": {"r²SCAN": -0.89, "HSE06": -1.07, "DD-PBE0": -1.1, "HISS": -1.31, "HSE06, relaxed": -1.07}, "barrier_eV": {"r²SCAN": 0.46, "HSE06": 0.4, "DD-PBE0": 0.39, "HISS": 0.33, "HSE06, relaxed": 0.4}, "barrier's_range_across_methods": {"eV": 0.13, "percent_of_their_mean": 33}, "zero-point_change_eV": 0.02, "rates": {"100 °C": {"prefactor_THz": 2.3, "log10_of_the_rate_per_second": {"r²SCAN": 6.1, "HSE06": 7.0, "DD-PBE0": 7.1, "HISS": 7.9, "HSE06, relaxed": 7.0}, "range_in_decades": 1.8}, "250 °C": {"prefactor_THz": 2.8, "log10_of_the_rate_per_second": {"r²SCAN": 8.0, "HSE06": 8.6, "DD-PBE0": 8.7, "HISS": 9.2, "HSE06, relaxed": 8.6}, "range_in_decades": 1.3}, "400 °C": {"prefactor_THz": 3.0, "log10_of_the_rate_per_second": {"r²SCAN": 9.0, "HSE06": 9.5, "DD-PBE0": 9.6, "HISS": 10.0, "HSE06, relaxed": 9.5}, "range_in_decades": 1.0}}}, {"hop": "the vacancy moves", "saddles_on_the_way": 4, "at_the_highest": "a rearrangement on the way", "film's_change": {"furthest_move": "O by 1.64 Å", "move_over_0.5_Å": "7 O and 6 Zn", "bonds_broken": "1 Sn–O and 8 Zn–O", "bonds_made": "2 Sn–O and 6 Zn–O"}, "saddle": {"its_unstable_mode_moves_most": "O", "moving_O's_metals": "Zn at 1.95 Å (4 O), Sn at 2.05 Å (6 O), Zn at 2.34 Å (5 O)", "atoms_within_3.5_Å_of_the_moving_O_xyz": "O 0.00 0.00 0.00; Zn -1.10 -0.39 1.56; Sn -0.92 0.60 -1.73; Zn 0.34 2.21 0.69; Zn 0.75 -2.34 -0.48; O -0.05 2.47 -1.47; O -2.55 1.19 -0.63; O -2.09 -1.15 -1.69; O -0.89 1.26 2.82; O 0.16 -0.17 -3.25; O 2.87 -1.01 1.25; O 2.17 2.49 -0.02; O 0.82 -3.02 1.31; Zn 3.28 -0.81 -0.59", "imaginary_wavenumber_cm⁻¹": 123}, "end": {"metals_about_the_emptied_site": "Sn2Zn2"}, "end_over_the_start_eV": {"r²SCAN": 0.78, "HSE06": 0.72, "DD-PBE0": 0.71, "HISS": 0.7, "HSE06, relaxed": 0.72}, "barrier_eV": {"r²SCAN": 0.95, "HSE06": 0.92, "DD-PBE0": 0.93, "HISS": 1.0, "HSE06, relaxed": 0.92}, "barrier's_range_across_methods": {"eV": 0.08, "percent_of_their_mean": 9}, "zero-point_change_eV": 0.0, "other_saddles_that_slow_it": [{"over_r²SCAN's_highest_eV": {"r²SCAN": -0.08, "HSE06": -0.09, "DD-PBE0": -0.11, "HISS": -0.21}, "imaginary_wavenumber_cm⁻¹": 124, "zero-point_change_eV": 0.04, "prefactor_THz": {"100 °C": 0.71, "250 °C": 0.86, "400 °C": 0.94}}], "rates": {"100 °C": {"prefactor_THz": 2.5, "log10_of_the_rate_per_second": {"r²SCAN": -0.6, "HSE06": -0.1, "DD-PBE0": -0.2, "HISS": -1.1, "HSE06, relaxed": 0.0}, "range_in_decades": 1.1}, "250 °C": {"prefactor_THz": 2.6, "log10_of_the_rate_per_second": {"r²SCAN": 3.1, "HSE06": 3.4, "DD-PBE0": 3.4, "HISS": 2.8, "HSE06, relaxed": 3.5}, "range_in_decades": 0.7}, "400 °C": {"prefactor_THz": 2.6, "log10_of_the_rate_per_second": {"r²SCAN": 5.1, "HSE06": 5.4, "DD-PBE0": 5.3, "HISS": 4.9, "HSE06, relaxed": 5.4}, "range_in_decades": 0.5}}, "notes": ["Its rates count the other saddle given too, while the barrier and the prefactor beside them are those of r²SCAN's highest alone. A height over it is from single points at both saddles, as the search left them, with spin tested only at a narrow gap. Relaxed HSE06 takes HSE06's."]}, {"hop": "the vacancy moves", "saddles_on_the_way": 4, "at_the_highest": "a rearrangement on the way", "film's_change": {"furthest_move": "O by 2.39 Å", "move_over_0.5_Å": "9 O, 4 Zn and 1 Sn", "bonds_broken": "4 Sn–O and 9 Zn–O", "bonds_made": "4 Sn–O and 7 Zn–O"}, "saddle": {"its_unstable_mode_moves_most": "O", "moving_O's_metals": "Zn at 1.96 Å (4 O), Sn at 2.03 Å (6 O), Sn at 2.45 Å (6 O)", "atoms_within_3.5_Å_of_the_moving_O_xyz": "O 0.00 0.00 0.00; Zn -0.92 0.56 -1.64; Sn 0.91 -1.81 -0.19; Sn -0.20 1.41 1.99; O 0.78 2.47 0.44; Sn 2.23 1.25 -0.68; Zn -2.24 -1.09 0.92; O -2.06 0.84 1.59; O 2.64 -0.72 -0.27; O -1.03 -2.61 0.47; O 0.58 -1.80 -2.17; O 0.59 1.89 -2.14; O 1.65 0.80 2.40; O 1.34 -2.45 1.70; O -2.55 1.66 -1.58", "imaginary_wavenumber_cm⁻¹": 106}, "end": {"metals_about_the_emptied_site": "Sn3Zn"}, "end_over_the_start_eV": {"r²SCAN": 0.18, "HSE06": 0.06, "DD-PBE0": 0.04, "HISS": -0.14, "HSE06, relaxed": 0.07}, "barrier_eV": {"r²SCAN": 1.08, "HSE06": 1.14, "DD-PBE0": 1.15, "HISS": 1.23, "HSE06, relaxed": 1.15}, "barrier's_range_across_methods": {"eV": 0.15, "percent_of_their_mean": 13}, "zero-point_change_eV": 0.0, "other_saddles_that_slow_it": [{"over_r²SCAN's_highest_eV": {"r²SCAN": -0.06, "HSE06": -0.08, "DD-PBE0": -0.08, "HISS": -0.14}, "imaginary_wavenumber_cm⁻¹": 91, "zero-point_change_eV": 0.02, "prefactor_THz": {"100 °C": 0.79, "250 °C": 0.86, "400 °C": 0.9}}], "rates": {"100 °C": {"prefactor_THz": 1.5, "log10_of_the_rate_per_second": {"r²SCAN": -2.5, "HSE06": -3.3, "DD-PBE0": -3.4, "HISS": -4.5, "HSE06, relaxed": -3.4}, "range_in_decades": 1.9}, "250 °C": {"prefactor_THz": 1.5, "log10_of_the_rate_per_second": {"r²SCAN": 1.6, "HSE06": 1.1, "DD-PBE0": 1.0, "HISS": 0.3, "HSE06, relaxed": 1.0}, "range_in_decades": 1.3}, "400 °C": {"prefactor_THz": 1.5, "log10_of_the_rate_per_second": {"r²SCAN": 3.9, "HSE06": 3.5, "DD-PBE0": 3.4, "HISS": 2.9, "HSE06, relaxed": 3.4}, "range_in_decades": 1.0}}, "notes": ["Its rates count the other saddle given too, while the barrier and the prefactor beside them are those of r²SCAN's highest alone. A height over it is from single points at both saddles, as the search left them, with spin tested only at a narrow gap. Relaxed HSE06 takes HSE06's."]}]}, {"charge": "0", "start": {"vacant_O_site_in_the_perfect_film": {"its_metals_(and_how_many_O_each_has)": "Zn at 1.99 Å (4 O), Sn at 2.08 Å (6 O), Sn at 2.17 Å (6 O), Zn at 2.36 Å (5 O)", "Bader_charge_e": -1.29, "electron's_potential_energy_over_the_mean_at_O_eV": -0.0}, "trapped_electrons": {"of_the_highest_filled_level": "Sn with 4 O has 20% (and gains 0.88 e), Zn with 3 O has 13% (and gains 0.29 e)", "closest_of_those_metals": "Sn–Zn at 2.73 Å, against 3.33 in the perfect film"}}, "search": "14 relaxations at neighbouring places, 12 NEBs and 15 saddles", "ionising": "It can give electrons to the conduction band. In r²SCAN the lowest such way found has its top 0.14 eV over the start. That is only an upper bound, and has no rate, since the band lies well over its true edge at this k-point.", "hops": "None with a converged saddle and its electrons trapped all the way was found within about 3.5 eV, which doesn't show that there is none.", "notes": ["The search went on past any minimum in which its electrons stayed on the same two metals, or in the same lone pair of a Sn, Sb or Ge, and counted that as its own site."]}], "note_on_the_runs": "A run of rough relaxations has up to four, with the time of all and the steps of the longest.", "run_times": ["rough r²SCAN relaxations of a search, in our DFT code, 11 runs (153 atoms): 188 to 905 s each on 4 vCPUs (AMD EPYC, Intel Xeon).", "rough r²SCAN bands, with their saddles and descents, in our DFT code, 59 runs (153 atoms): 161 to 7,574 s each on 4 vCPUs (AMD EPYC, Intel Xeon).", "r²SCAN saddle search and single point, in our DFT code, 4 runs (153 atoms): 173 to 335 s each on 8 vCPUs (AMD EPYC, AMD EPYC 9755).", "single points in HSE06, DD-PBE0, HISS, with the search for lower states, in our DFT code, 6 runs (153 atoms): 34 to 38 s each on one H100.", "HSE06 saddle search and single point, in our DFT code, 3 runs (153 atoms): 25 to 27 s each on one H100.", "r²SCAN relaxation and single point, in our DFT code, 3 runs (153 atoms): 143 to 316 s each on 8 vCPUs (AMD EPYC, AMD EPYC 9755, Intel Xeon).", "HSE06 relaxation and single point, in our DFT code, 3 runs (153 atoms): 19 to 21 s each on one H100.", "the whole cell's rough r²SCAN force constants, by finite differences, in our DFT code, 7 runs (153 atoms): 141 to 186 s each on one H100.", "single points in r²SCAN, HSE06, DD-PBE0, HISS, with the search for lower states, in our DFT code, 5 runs (153 atoms): 42 to 57 s each on one H100."]}